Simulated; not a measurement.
{"material": "Fm-3m PtIn₂(110) on P-3m1 Rb₂PtC₂(11-20)", "family": "metals on semiconductors and insulators", "design": {"substrate": "Rb2PtC2", "film": "PtIn2", "fit": 1}, "method": "One abrupt interface between two stoichiometric slabs in vacuum, at 0 K, with the film strained to the substrate. Indices are on the axes of each space group's standard setting. Each crystal was relaxed beforehand in r²SCAN+rVV10 in VASP. The learned potential PET-MAD ranked its faces and endings, and with D3 chose the arrangement, and but for magnetic metals and some other magnets set the film's thinning and inner displacements and each slab's far face, which DFT holds as they are. r²SCAN+rVV10 in our DFT code (PAW, 480 eV, dipole correction) relaxed up to 6 Å on each side of the interface, and the same atoms of each slab alone, for up to three pairs of endings. The values are those of the pair with the highest work of separation less the cost of its two cuts, which is the potential's less what the bare slabs gain in DFT. Band edges are those of the unstrained bulk crystals in HSE06, plus any spin–orbit shift from r²SCAN in VASP, lined up by the atoms' potentials in each slab's middle, and followed to the interface along any field there.", "check_against_measurements": {"summary": "The barriers were compared with published measurements on 249 pairs, whatever face was measured and with a pair's two barriers related by its measured gap, and were 0.45 eV off for electrons and 0.53 for holes (root mean square), with the largest misses on wide gaps. Their differences between two substrates under one metal beat predicting none, though for electrons only narrowly without the gaps of over 5 eV, but those between two metals on one substrate didn't: they were 0.44 eV off against 0.38, though 70% of those measured at 0.2 eV or more had the right sign. The works were compared with those of 62 pairs, mostly from liquid drops on ceramics or glass and then raised by 28% (the median by which the solid metals' calculated surface energies exceed their liquids' measured surface tensions), and were 0.76 J/m² too high on average, most of all on nitrides, SiC and diamond, and their differences were worse than predicting none (1.04 against 0.54 J/m²). The dipole is unchecked. Where two metals' barriers were calculated to differ by 0.65 eV or more, the measured difference was typically a third of that, so a ranking of metals is the calculation's, and may not hold in real contacts. The 25 electron barriers that were calculated at 0.6 eV or less, with 1.5 eV or more for holes, were 0.5 eV too low on average. About a fifth of the library was added after this comparison: most of its magnets, ordered alloys and semimetals, every crystal of over 24 atoms, and those with Pr, Nd or a noble gas. Eleven electron barriers with those metals, seven of them Cr's, were then 0.77 eV off, or 0.43 without Cr on BN, which was 2.2 eV too low. Three more were stopped unfinished.", "properties": {"electron barrier": {"bar": "missed, with an error in a change of substrate of 0.63 eV, against a bar of 0.40 and 1.31 for predicting no change", "least_change_taken_as_resolved": "0.65 eV"}, "hole barrier": {"bar": "missed, with an error in a change of substrate of 0.80 eV, against a bar of 0.40 and 1.71 for predicting no change", "least_change_taken_as_resolved": "0.8 eV"}}, "failed": {"a barrier's change between two metals on one substrate": "an error of 0.44 eV, against a bar of 0.40 and 0.38 for predicting no change", "work of separation": "an error in a change of 1.04 J/m², against a bar of 0.45 and 0.54 for predicting no change"}}, "known_limit": "Against measurements of liquid metals on crystals with a gap, this method's works of separation did worse than predicting no change. They are those of ideal, clean faces, and can be many times the measured ones, above all on diamond, SiC and nitrides.", "warnings": ["Nothing tests how far the two crystals would react in time, or whether this interface could be grown. Other faces, endings or oxygen contents can give very different values."], "caution": "Some of these results are doubtful; see the notes after them.", "substrate": {"formula": "Rb2PtC2", "space_group": "P-3m1", "lattice_lengths_A": [5.352, 5.352, 5.191], "face": "(11-20)", "cells_in_the_ending": 1, "outer_planes_before_relaxing": "Rb₂PtC₂, Rb₂PtC₂ at 2.7 Å", "on_the_relaxed_bare_face": "each element's outermost atom lies at a depth of 0.0 Å for Rb, 0.2 Å for C and 0.2 Å for Pt", "hse06_gap_eV": 1.49, "r2scan_rvv10_gap_without_spin_orbit_coupling_eV": 1.19, "spin_orbit_coupling_included": true, "bare_ionisation_energy_eV": 2.99, "bare_electron_affinity_eV": 1.5}, "film": {"formula": "PtIn2", "space_group": "Fm-3m", "lattice_lengths_A": [6.387, 6.387, 6.387], "face": "(110)", "cells_in_the_ending": 1, "outer_planes_before_relaxing": "PtIn₂, PtIn₂ at 2.3 Å", "on_the_relaxed_bare_face": "each element's outermost atom lies at a depth of 0.0 Å for In and 0.2 Å for Pt", "note": "The lattice lengths are the unstrained crystal's, and the bare levels the strained film's.", "bare_work_function_eV": 4.49}, "fit": "5 cells of PtIn₂(110) on 3 of Rb₂PtC₂(11-20), with [1-11] along [1-101], in 144.3 Å² and 225 atoms; the film is strained by +4.7% and −4.4% in the plane and +0.1% along its normal", "values": {"electron_barrier_eV": 0.84, "hole_barrier_eV": 0.65, "work_of_separation_J_per_m2": 0.83, "shortest_distance_across_A": 2.54, "interface_dipole_eV": 2.15}, "standard_errors": {}, "definitions": {"electron_barrier_eV": "The substrate's conduction edge less the Fermi level.", "hole_barrier_eV": "The Fermi level less the substrate's valence edge.", "work_of_separation_J_per_m2": "The energy to part the interface into two relaxed slabs, with the film still strained.", "shortest_distance_across_A": "The shortest distance between an atom of the substrate and one of the film.", "interface_dipole_eV": "How far joining raises the film's levels against the substrate's, from where a common vacuum level puts them."}, "search": ["the learned potential PET-MAD, with D3's dispersion, relaxed 32 placings, and has a work of separation of 0.91 J/m² for this one", "Rb₂PtC₂ ends, before relaxing and in one cell of its face, in Rb₂PtC₂, Rb₂PtC₂ at 2.7 Å", "PtIn₂ ends, before relaxing and in one cell of its face, in PtIn₂, PtIn₂ at 2.3 Å"], "other_endings": [], "bonding": "shortest distance across 2.54 Å (Pt–C, the film's atom first); contacts within 1.17 times their covalent radii and 0.7 Å of both atoms' shortest: In–Pt 2.8 per nm² at 2.70–2.79 Å, Pt–Rb 3.5 per nm² at 3.30–4.06 Å, In–Rb 8.3 per nm² at 3.55–4.16 Å", "structure": {"cell_A": [[5.191, 9.27, 0.0], [-10.381, 9.27, 0.0], [0.0, 0.0, 50.4]], "symbols": "Rb Rb Pt C C Rb Rb Pt C C Rb Rb Pt C C Rb Rb Pt C C Rb Rb Pt C C Rb Rb Pt C C Rb Rb Pt C C Rb Rb Pt C C Rb Rb Pt C C Rb Rb Pt C C Rb Rb Pt C C Rb Rb Pt C C Rb Rb Pt C C Rb Rb Pt C C Rb Rb Pt C C Rb Rb Pt C C Rb Rb Pt C C Rb Rb Pt C C Rb Rb Pt C C Rb Rb Pt C C Rb Rb Pt C C Rb Rb Pt C C Rb Rb Pt C C Rb Rb Pt C C Rb Rb Pt C C Rb Rb Pt C C Rb Rb Pt C C Pt In In Pt In In Pt In In Pt In In Pt In In Pt In In Pt In In Pt In In Pt In In Pt In In Pt In In Pt In In Pt In In Pt In In Pt In In Pt In In Pt In In Pt In In Pt In In Pt In In Pt In In Pt In In Pt In In Pt In In Pt In In Pt In In Pt In In Pt In In Pt In In Pt In In", "substrate_atoms": 135, "positions_from_the_learned_potential_A": [[-6.81, 6.46, 7.47], [-3.5, 12.12, 7.47], [-5.16, 9.29, 7.77], [-1.94, 9.32, 7.77], [-3.2, 9.26, 7.77], [-1.45, 10.88, 10.29], [-3.73, 16.95, 10.28], [-5.17, 13.91, 10.0], [-1.94, 13.93, 10.03], [-3.2, 13.9, 10.03], [-6.66, 6.18, 12.84], [-3.72, 12.36, 12.84], [-5.19, 9.27, 12.84], [-1.96, 9.27, 12.84], [-3.23, 9.27, 12.84], [-1.47, 10.81, 15.51], [-3.72, 16.99, 15.51], [-5.19, 13.9, 15.51], [-1.96, 13.9, 15.51], [-3.23, 13.9, 15.51], [-6.66, 6.18, 18.19], [-3.72, 12.36, 18.19], [-5.19, 9.27, 18.19], [-1.96, 9.27, 18.19], [-3.23, 9.27, 18.19], [-1.47, 10.81, 20.86], [-3.72, 16.99, 20.86], [-5.19, 13.9, 20.86], [-1.96, 13.9, 20.86], [-3.23, 13.9, 20.86], [-6.66, 6.18, 23.54], [-3.72, 12.36, 23.54], [-5.19, 9.27, 23.54], [-1.96, 9.27, 23.54], [-3.23, 9.27, 23.54], [-1.43, 10.82, 26.16], [-3.79, 16.97, 26.16], [-5.21, 13.9, 26.11], [-1.98, 13.88, 26.1], [-3.24, 13.9, 26.1], [-6.63, 6.27, 28.67], [-3.82, 12.25, 28.67], [-5.16, 9.24, 29.22], [-1.96, 9.34, 28.81], [-3.21, 9.27, 28.94], [3.57, 6.46, 7.47], [-8.69, 12.12, 7.47], [-10.36, 9.29, 7.77], [-7.13, 9.32, 7.77], [-8.39, 9.26, 7.77], [-6.64, 10.88, 10.29], [1.46, 7.68, 10.28], [0.02, 4.64, 10.0], [-7.13, 13.93, 10.03], [1.99, 4.63, 10.03], [-6.66, 15.45, 12.84], [1.47, 3.09, 12.84], [0.0, 0.0, 12.84], [-7.15, 9.27, 12.84], [-8.42, 9.27, 12.84], [-6.66, 10.81, 15.51], [1.47, 7.72, 15.51], [0.0, 4.63, 15.51], [-7.15, 13.9, 15.51], [1.96, 4.63, 15.51], [-6.66, 15.45, 18.19], [1.47, 3.09, 18.19], [0.0, 0.0, 18.19], [-7.15, 9.27, 18.19], [-8.42, 9.27, 18.19], [-6.66, 10.81, 20.86], [1.47, 7.72, 20.86], [0.0, 4.63, 20.86], [-7.15, 13.9, 20.86], [1.96, 4.63, 20.86], [-6.66, 15.45, 23.54], [1.47, 3.09, 23.54], [0.0, 0.0, 23.54], [-7.15, 9.27, 23.54], [-8.42, 9.27, 23.54], [-6.7, 10.78, 26.24], [1.54, 7.7, 26.27], [-0.01, 4.62, 26.11], [-7.17, 13.9, 26.16], [1.95, 4.63, 26.14], [-6.49, 15.43, 28.95], [1.33, 2.98, 28.73], [-5.14, 18.43, 28.93], [-7.12, 9.25, 28.94], [-8.36, 9.19, 28.81], [-1.62, 6.46, 7.47], [1.69, 12.12, 7.47], [0.03, 9.29, 7.77], [3.25, 9.32, 7.77], [1.99, 9.26, 7.77], [-1.45, 1.61, 10.29], [-3.73, 7.68, 10.28], [-5.17, 4.64, 10.0], [-1.94, 4.66, 10.03], [-3.2, 4.63, 10.03], [-1.47, 6.18, 12.84], [1.47, 12.36, 12.84], [0.0, 9.27, 12.84], [3.23, 9.27, 12.84], [1.96, 9.27, 12.84], [-1.47, 1.54, 15.51], [-3.72, 7.72, 15.51], [-5.19, 4.63, 15.51], [-1.96, 4.63, 15.51], [-3.23, 4.63, 15.51], [-1.47, 6.18, 18.19], [1.47, 12.36, 18.19], [0.0, 9.27, 18.19], [3.23, 9.27, 18.19], [1.96, 9.27, 18.19], [-1.47, 1.54, 20.86], [-3.72, 7.72, 20.86], [-5.19, 4.63, 20.86], [-1.96, 4.63, 20.86], [-3.23, 4.63, 20.86], [-1.47, 6.18, 23.54], [1.47, 12.36, 23.54], [0.0, 9.27, 23.54], [3.23, 9.27, 23.54], [1.96, 9.27, 23.54], [-1.6, 1.54, 26.28], [-3.76, 7.75, 26.23], [-0.01, 13.88, 26.11], [-1.98, 4.62, 26.14], [-3.24, 4.63, 26.16], [-1.43, 6.29, 28.72], [1.21, 12.36, 28.96], [0.01, 9.34, 28.94], [3.26, 9.23, 29.05], [1.99, 9.27, 29.06], [-2.09, 3.65, 42.8], [-0.68, 5.96, 42.93], [0.65, 3.18, 42.93], [-8.84, 11.06, 40.68], [-1.24, 2.28, 40.64], [-2.94, 5.02, 40.64], [-2.09, 3.65, 38.4], [-0.73, 6.0, 38.4], [0.7, 3.15, 38.4], [-8.82, 11.03, 36.17], [-1.24, 2.26, 36.21], [-2.96, 5.05, 36.21], [-2.11, 3.62, 34.02], [-0.69, 5.96, 34.03], [0.67, 3.2, 34.02], [-8.89, 11.15, 31.84], [-1.23, 2.37, 31.63], [-2.96, 4.99, 31.79], [-5.2, 9.21, 42.8], [-3.79, 11.53, 42.93], [-2.46, 8.75, 42.93], [-1.57, 7.36, 40.68], [-4.36, 7.84, 40.64], [-6.05, 10.58, 40.64], [-5.2, 9.21, 38.4], [-3.84, 11.56, 38.4], [-2.41, 8.71, 38.4], [-1.59, 7.39, 36.18], [-4.39, 7.88, 36.13], [-6.02, 10.55, 36.13], [-5.2, 9.21, 33.76], [-3.85, 11.54, 33.92], [-2.46, 8.7, 33.92], [-1.52, 7.27, 31.85], [-4.29, 7.84, 31.46], [-6.12, 10.58, 31.47], [2.06, 5.5, 42.8], [3.47, 7.82, 42.93], [-5.58, 14.31, 42.93], [-4.68, 12.92, 40.68], [-7.47, 13.41, 40.64], [1.22, 6.87, 40.64], [2.06, 5.5, 38.4], [3.42, 7.86, 38.4], [-5.53, 14.27, 38.4], [-4.66, 12.91, 36.17], [-7.45, 13.38, 36.2], [1.22, 6.9, 36.21], [2.09, 5.53, 34.01], [3.38, 7.92, 33.76], [-5.53, 14.34, 34.0], [-4.72, 12.95, 31.79], [-7.44, 13.43, 31.78], [1.21, 6.79, 31.63], [-1.05, 11.06, 42.8], [0.36, 13.38, 42.93], [1.69, 10.6, 42.93], [2.58, 9.21, 40.68], [-0.2, 9.7, 40.64], [-1.9, 12.43, 40.64], [-1.05, 11.07, 38.4], [0.31, 13.42, 38.4], [1.74, 10.57, 38.4], [2.58, 9.21, 36.12], [-0.18, 9.73, 36.12], [-1.89, 12.4, 36.13], [-1.03, 11.01, 33.84], [0.31, 13.36, 34.0], [1.79, 10.5, 33.76], [2.59, 9.21, 31.42], [-0.26, 9.65, 31.58], [-1.91, 12.46, 31.7], [-4.16, 16.62, 42.8], [-7.94, 9.67, 42.93], [-6.61, 6.89, 42.93], [-5.72, 5.5, 40.68], [-3.32, 15.26, 40.64], [-5.01, 17.99, 40.64], [-4.17, 16.63, 38.4], [-7.99, 9.71, 38.4], [-6.57, 6.86, 38.4], [-5.75, 5.51, 36.17], [-3.33, 15.3, 36.13], [-5.04, 17.97, 36.12], [-4.18, 16.69, 33.85], [-7.94, 9.72, 33.91], [-6.55, 6.88, 33.9], [-5.68, 5.47, 31.77], [-3.31, 15.24, 31.7], [-4.95, 18.04, 31.57]], "relaxed_positions_A": [[-6.81, 6.46, 7.47], [-3.5, 12.12, 7.47], [-5.16, 9.29, 7.77], [-1.94, 9.32, 7.77], [-3.2, 9.26, 7.77], [-1.45, 10.88, 10.29], [-3.73, 16.95, 10.28], [-5.17, 13.91, 10.0], [-1.94, 13.93, 10.03], [-3.2, 13.9, 10.03], [-6.66, 6.18, 12.84], [-3.72, 12.36, 12.84], [-5.19, 9.27, 12.84], [-1.96, 9.27, 12.84], [-3.23, 9.27, 12.84], [-1.47, 10.81, 15.51], [-3.72, 16.99, 15.51], [-5.19, 13.9, 15.51], [-1.96, 13.9, 15.51], [-3.23, 13.9, 15.51], [-6.66, 6.18, 18.19], [-3.72, 12.36, 18.19], [-5.19, 9.27, 18.19], [-1.96, 9.27, 18.19], [-3.23, 9.27, 18.19], [-1.47, 10.81, 20.86], [-3.72, 16.99, 20.86], [-5.19, 13.9, 20.86], [-1.96, 13.9, 20.86], [-3.23, 13.9, 20.86], [-6.66, 6.18, 23.54], [-3.72, 12.36, 23.54], [-5.19, 9.27, 23.54], [-1.96, 9.27, 23.54], [-3.23, 9.27, 23.54], [-1.43, 10.82, 26.16], [-3.77, 16.98, 26.16], [-5.21, 13.91, 26.16], [-1.98, 13.89, 26.13], [-3.24, 13.91, 26.13], [-6.68, 6.29, 28.67], [-3.73, 12.23, 28.67], [-5.18, 9.25, 29.23], [-1.97, 9.31, 28.86], [-3.22, 9.25, 29.01], [3.57, 6.46, 7.47], [-8.69, 12.12, 7.47], [-10.36, 9.29, 7.77], [-7.13, 9.32, 7.77], [-8.39, 9.26, 7.77], [-6.64, 10.88, 10.29], [1.46, 7.68, 10.28], [0.02, 4.64, 10.0], [-7.13, 13.93, 10.03], [1.99, 4.63, 10.03], [-6.66, 15.45, 12.84], [1.47, 3.09, 12.84], [0.0, 0.0, 12.84], [-7.15, 9.27, 12.84], [-8.42, 9.27, 12.84], [-6.66, 10.81, 15.51], [1.47, 7.72, 15.51], [0.0, 4.63, 15.51], [-7.15, 13.9, 15.51], [1.96, 4.63, 15.51], [-6.66, 15.45, 18.19], [1.47, 3.09, 18.19], [0.0, 0.0, 18.19], [-7.15, 9.27, 18.19], [-8.42, 9.27, 18.19], [-6.66, 10.81, 20.86], [1.47, 7.72, 20.86], [0.0, 4.63, 20.86], [-7.15, 13.9, 20.86], [1.96, 4.63, 20.86], [-6.66, 15.45, 23.54], [1.47, 3.09, 23.54], [0.0, 0.0, 23.54], [-7.15, 9.27, 23.54], [-8.42, 9.27, 23.54], [-6.68, 10.8, 26.25], [1.57, 7.69, 26.26], [-0.01, 4.63, 26.14], [-7.17, 13.91, 26.19], [1.95, 4.63, 26.16], [-6.42, 15.44, 28.98], [1.34, 3.0, 28.73], [-5.16, 18.46, 28.93], [-7.14, 9.27, 29.02], [-8.39, 9.22, 28.87], [-1.62, 6.46, 7.47], [1.69, 12.12, 7.47], [0.03, 9.29, 7.77], [3.25, 9.32, 7.77], [1.99, 9.26, 7.77], [-1.45, 1.61, 10.29], [-3.73, 7.68, 10.28], [-5.17, 4.64, 10.0], [-1.94, 4.66, 10.03], [-3.2, 4.63, 10.03], [-1.47, 6.18, 12.84], [1.47, 12.36, 12.84], [0.0, 9.27, 12.84], [3.23, 9.27, 12.84], [1.96, 9.27, 12.84], [-1.47, 1.54, 15.51], [-3.72, 7.72, 15.51], [-5.19, 4.63, 15.51], [-1.96, 4.63, 15.51], [-3.23, 4.63, 15.51], [-1.47, 6.18, 18.19], [1.47, 12.36, 18.19], [0.0, 9.27, 18.19], [3.23, 9.27, 18.19], [1.96, 9.27, 18.19], [-1.47, 1.54, 20.86], [-3.72, 7.72, 20.86], [-5.19, 4.63, 20.86], [-1.96, 4.63, 20.86], [-3.23, 4.63, 20.86], [-1.47, 6.18, 23.54], [1.47, 12.36, 23.54], [0.0, 9.27, 23.54], [3.23, 9.27, 23.54], [1.96, 9.27, 23.54], [-1.59, 1.56, 26.27], [-3.72, 7.73, 26.24], [-0.01, 13.89, 26.16], [-1.98, 4.62, 26.16], [-3.24, 4.62, 26.19], [-1.39, 6.27, 28.73], [1.19, 12.34, 28.97], [-0.0, 9.32, 28.91], [3.25, 9.23, 29.01], [1.97, 9.27, 29.0], [-2.09, 3.65, 42.8], [-0.68, 5.97, 42.92], [0.66, 3.19, 42.92], [-8.83, 11.07, 40.67], [-1.24, 2.28, 40.63], [-2.93, 5.02, 40.63], [-2.09, 3.65, 38.4], [-0.73, 6.01, 38.4], [0.7, 3.15, 38.39], [-8.8, 11.02, 36.16], [-1.24, 2.26, 36.2], [-2.95, 5.06, 36.21], [-2.11, 3.64, 34.01], [-0.69, 5.96, 34.05], [0.68, 3.2, 34.04], [-8.9, 11.17, 31.86], [-1.24, 2.41, 31.63], [-2.96, 5.01, 31.77], [-5.2, 9.21, 42.8], [-3.79, 11.53, 42.92], [-2.46, 8.75, 42.92], [-1.57, 7.36, 40.67], [-4.35, 7.85, 40.63], [-6.05, 10.58, 40.63], [-5.2, 9.21, 38.4], [-3.84, 11.57, 38.4], [-2.41, 8.72, 38.39], [-1.6, 7.41, 36.17], [-4.4, 7.89, 36.11], [-6.0, 10.54, 36.11], [-5.2, 9.22, 33.73], [-3.84, 11.55, 33.92], [-2.46, 8.72, 33.91], [-1.5, 7.26, 31.87], [-4.28, 7.85, 31.47], [-6.12, 10.59, 31.48], [2.07, 5.5, 42.8], [3.48, 7.82, 42.92], [-5.57, 14.31, 42.92], [-4.68, 12.92, 40.67], [-7.47, 13.41, 40.63], [1.22, 6.87, 40.63], [2.07, 5.51, 38.4], [3.43, 7.86, 38.4], [-5.52, 14.28, 38.39], [-4.66, 12.9, 36.17], [-7.45, 13.37, 36.21], [1.22, 6.9, 36.2], [2.09, 5.52, 34.01], [3.37, 7.91, 33.79], [-5.53, 14.33, 34.0], [-4.73, 12.95, 31.79], [-7.44, 13.43, 31.77], [1.22, 6.75, 31.63], [-1.05, 11.07, 42.8], [0.36, 13.38, 42.92], [1.69, 10.6, 42.92], [2.59, 9.21, 40.67], [-0.2, 9.7, 40.63], [-1.9, 12.44, 40.63], [-1.05, 11.07, 38.4], [0.31, 13.42, 38.4], [1.74, 10.57, 38.39], [2.58, 9.22, 36.12], [-0.2, 9.74, 36.12], [-1.87, 12.42, 36.13], [-1.01, 11.02, 33.82], [0.32, 13.38, 34.0], [1.79, 10.52, 33.79], [2.58, 9.22, 31.46], [-0.22, 9.64, 31.58], [-1.91, 12.48, 31.72], [-4.16, 16.63, 42.8], [-7.94, 9.68, 42.92], [-6.61, 6.9, 42.92], [-5.72, 5.51, 40.67], [-3.32, 15.26, 40.63], [-5.01, 18.0, 40.63], [-4.16, 16.63, 38.4], [-7.99, 9.71, 38.4], [-6.56, 6.86, 38.39], [-5.74, 5.53, 36.17], [-3.34, 15.28, 36.13], [-5.02, 17.96, 36.12], [-4.2, 16.68, 33.82], [-7.94, 9.72, 33.9], [-6.56, 6.88, 33.92], [-5.66, 5.48, 31.78], [-3.3, 15.22, 31.71], [-5.0, 18.06, 31.59]], "largest_force_eV_per_A": 0.054}, "notes_on_the_results": {"warnings": ["The slab of Rb₂PtC₂ carries a field, by which its levels are put 0.17 eV higher at the interface than in its middle. The values are less sure for that."]}, "run_times": ["structure search with the learned potential PET-MAD and D3 (225 atoms): 333 s on 16 vCPUs (Intel Xeon).", "r²SCAN+rVV10 potentials and edges of a bulk crystal in our DFT code (5 atoms): 4 s on 16 vCPUs (AMD EPYC).", "HSE06 band edges of a bulk crystal in our DFT code (5 atoms): 6 s on 16 vCPUs (AMD EPYC).", "r²SCAN+rVV10 relaxation of a slab in our DFT code, 3 runs (90 to 225 atoms): 95 to 1,792 s each on 16 vCPUs (AMD EPYC, Intel Xeon).", "r²SCAN+rVV10 single point of a slab in our DFT code (225 atoms): 459 s on 60 vCPUs (Intel Xeon).", "r²SCAN+rVV10 single point of a slab in our DFT code, 2 runs (90 to 135 atoms): 119 to 248 s each on 16 vCPUs (AMD EPYC, Intel Xeon)."]}